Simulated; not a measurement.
{"material": "P-3m1 Ba₃MgNb₂O₉(11-20) on P2₁/m HfS₃(001)", "family": "junctions of semiconductors and insulators", "design": {"substrate": "HfS3", "film": "Ba3MgNb2O9", "fit": 1}, "method": "One abrupt interface between two stoichiometric slabs in vacuum, at 0 K, with the film strained to the substrate. Indices are on the axes of each space group's standard setting. Each crystal was relaxed beforehand in r²SCAN+rVV10 in VASP. The learned potential PET-MAD ranked its faces and endings, and with D3 chose the arrangement, and but for magnetic metals and some other magnets set the film's thinning and inner displacements and each slab's far face, which DFT holds as they are. r²SCAN+rVV10 in our DFT code (PAW, 480 eV, dipole correction) relaxed up to 6 Å on each side of the interface, and the same atoms of each slab alone, for up to three pairs of endings. The values are those of the pair with the highest work of separation less the cost of its two cuts, which is the potential's less what the bare slabs gain in DFT. Band edges are those of the unstrained bulk crystals in HSE06, plus any spin–orbit shift from r²SCAN in VASP, lined up by the atoms' potentials in each slab's middle, and followed to the interface along any field there.", "check_against_measurements": {"summary": "The valence offsets were compared with published measurements on 103 pairs, whatever face was measured, and the conduction offsets on 40, many of them derived from measured gaps. They were 0.91 and 0.93 eV off (root mean square). Half of the valence offsets were within 0.38 eV, but 19 missed by over 1 eV, and the worst by 3.9 eV. Sorted afterwards, those with a face that is said to be made neutral by a partly filled plane, or with a warning of a field, did no better than predicting no change, and those with a gap of over 6 eV were about 1.2 eV off. The work and the dipole are unchecked. About a fifth of the library was added after this comparison: most of its magnets, ordered alloys and semimetals, every crystal of over 24 atoms, and those with Pr, Nd or a noble gas.", "properties": {"valence offset": {"bar": "missed, with a mean error in a change of 0.92 eV, against a bar of 0.35 and 1.76 for predicting no change", "least_change_taken_as_resolved": "0.95 eV"}, "conduction offset": {"bar": "missed, with a mean error in a change of 0.70 eV, against a bar of 0.35 and 1.42 for predicting no change", "least_change_taken_as_resolved": "0.95 eV"}}}, "warnings": ["Nothing tests how far the two crystals would react in time, or whether this interface could be grown. Other faces, endings or oxygen contents can give very different values."], "caution": "Some of these results are doubtful; see the notes after them.", "substrate": {"formula": "HfS3", "space_group": "P2_1/m", "lattice_lengths_A": [5.096, 3.591, 8.996], "face": "(001)", "cells_in_the_ending": 1, "outer_planes_before_relaxing": "S₂, Hf at 1.6 Å, S at 2.5 Å", "on_the_relaxed_bare_face": "each element's outermost atom lies at a depth of 0.0 Å for S and 1.6 Å for Hf", "hse06_gap_eV": 1.94, "r2scan_rvv10_gap_without_spin_orbit_coupling_eV": 1.41, "spin_orbit_coupling_included": true, "bare_ionisation_energy_eV": 6.55, "bare_electron_affinity_eV": 4.61}, "film": {"formula": "Ba3MgNb2O9", "space_group": "P-3m1", "lattice_lengths_A": [5.762, 5.762, 7.072], "face": "(11-20)", "cells_in_the_ending": 1, "outer_planes_before_relaxing": "O₃, Ba₃MgNb₂O₃ at 1.4 Å, O₆ at 2.9 Å (the cut goes through a plane of O₆, and leaves it partly filled, with O₃)", "on_the_relaxed_bare_face": "each element's outermost atom lies at a depth of 0.0 Å for O, 1.0 Å for Ba, 1.2 Å for Nb and 1.6 Å for Mg", "note": "The lattice lengths are the unstrained crystal's, and the bare levels the strained film's.", "hse06_gap_eV": 4.26, "r2scan_rvv10_gap_without_spin_orbit_coupling_eV": 3.29, "spin_orbit_coupling_included": true, "bare_ionisation_energy_eV": 7.05, "bare_electron_affinity_eV": 2.8}, "fit": "1 cell of Ba₃MgNb₂O₉(11-20) on 4 of HfS₃(001), with [0001] along [010], in 73.2 Å² and 201 atoms; the film is strained by +2.1% and +1.6% in the plane and −0.9% along its normal", "values": {"valence_offset_eV": -0.61, "conduction_offset_eV": 1.71, "work_of_separation_J_per_m2": 0.33, "shortest_distance_across_A": 2.76, "interface_dipole_eV": -0.1, "alignment": "straddling (type I), with the lower conduction edge in HfS₃ and the higher valence edge in HfS₃"}, "standard_errors": {}, "definitions": {"valence_offset_eV": "The film's valence edge less the substrate's.", "conduction_offset_eV": "The film's conduction edge less the substrate's.", "work_of_separation_J_per_m2": "The energy to part the interface into two relaxed slabs, with the film still strained.", "shortest_distance_across_A": "The shortest distance between an atom of the substrate and one of the film.", "interface_dipole_eV": "How far joining raises the film's levels against the substrate's, from where a common vacuum level puts them."}, "search": ["the learned potential PET-MAD, with D3's dispersion, relaxed 32 placings, and has a work of separation of 0.39 J/m² for this one", "HfS₃ ends, before relaxing and in one cell of its face, in S₂, Hf at 1.6 Å, S at 2.5 Å", "Ba₃MgNb₂O₉ ends, before relaxing and in one cell of its face, in O₃, Ba₃MgNb₂O₃ at 1.4 Å, O₆ at 2.9 Å (the cut goes through a plane of O₆, and leaves it partly filled, with O₃)"], "other_endings": [], "bonding": "shortest distance across 2.76 Å (O–S, the film's atom first); contacts within 1.17 times their covalent radii and 0.7 Å of both atoms' shortest: Ba–S 1.4 per nm² at 3.61 Å", "structure": {"cell_A": [[7.182, 0.0, 0.0], [0.0, 10.191, 0.0], [0.0, 0.0, 60.48]], "symbols": "S S Hf S S Hf S S S S Hf S S Hf S S S S Hf S S Hf S S S S Hf S S Hf S S S S Hf S S Hf S S S S Hf S S Hf S S S S Hf S S Hf S S S S Hf S S Hf S S S S Hf S S Hf S S S S Hf S S Hf S S S S Hf S S Hf S S S S Hf S S Hf S S O O O Ba Ba Ba Mg Nb Nb O O O O O O O O O Ba Ba Ba Mg Nb Nb O O O O O O O O O Ba Ba Ba Mg Nb Nb O O O O O O O O O Ba Ba Ba Mg Nb Nb O O O O O O O O O Ba Ba Ba Mg Nb Nb O O O O O O O O O Ba Ba Ba Mg Nb Nb O O O O O O O O O Ba Ba Ba Mg Nb Nb O O O O O O", "substrate_atoms": 96, "positions_from_the_learned_potential_A": [[0.9, 4.94, 7.35], [0.89, 1.92, 7.36], [2.69, 0.88, 8.91], [2.69, 3.43, 9.81], [0.9, 0.87, 10.76], [0.9, 3.42, 11.66], [2.69, 2.38, 13.2], [2.69, 4.45, 13.22], [0.9, 1.02, 16.26], [0.9, 3.1, 16.28], [2.69, 2.05, 17.82], [2.69, 4.6, 18.72], [0.9, 2.05, 19.68], [0.9, 4.6, 20.58], [2.69, 3.56, 22.12], [2.69, 0.54, 22.14], [0.9, 2.2, 25.18], [0.9, 4.28, 25.2], [2.69, 3.23, 26.74], [2.71, 0.68, 27.64], [0.9, 3.24, 28.58], [0.92, 0.68, 29.48], [2.68, 4.7, 30.89], [2.7, 1.71, 31.06], [0.9, 10.03, 7.35], [0.89, 7.01, 7.36], [2.69, 5.97, 8.91], [2.69, 8.52, 9.81], [0.9, 5.97, 10.76], [0.9, 8.52, 11.66], [2.69, 7.48, 13.2], [2.69, 9.55, 13.22], [0.9, 6.12, 16.26], [0.9, 8.19, 16.28], [2.69, 7.15, 17.82], [2.69, 9.7, 18.72], [0.9, 7.15, 19.68], [0.9, 9.7, 20.58], [2.69, 8.65, 22.12], [2.69, 5.63, 22.14], [0.9, 7.3, 25.18], [0.9, 9.37, 25.2], [2.69, 8.33, 26.74], [2.68, 5.8, 27.63], [0.9, 8.32, 28.6], [0.89, 5.79, 29.48], [2.71, 9.83, 31.12], [2.69, 6.76, 31.13], [4.49, 4.94, 7.35], [4.48, 1.92, 7.36], [6.28, 0.88, 8.91], [6.28, 3.43, 9.81], [4.49, 0.87, 10.76], [4.49, 3.42, 11.66], [6.28, 2.38, 13.2], [6.28, 4.45, 13.22], [4.49, 1.02, 16.26], [4.49, 3.1, 16.28], [6.28, 2.05, 17.82], [6.28, 4.6, 18.72], [4.49, 2.05, 19.68], [4.49, 4.6, 20.58], [6.28, 3.56, 22.12], [6.28, 0.54, 22.14], [4.49, 2.2, 25.18], [4.49, 4.28, 25.2], [6.28, 3.23, 26.74], [6.29, 0.67, 27.64], [4.49, 3.23, 28.59], [4.49, 0.66, 29.49], [6.26, 4.77, 31.07], [6.29, 1.75, 30.9], [4.49, 10.03, 7.35], [4.48, 7.01, 7.36], [6.28, 5.97, 8.91], [6.28, 8.52, 9.81], [4.49, 5.97, 10.76], [4.49, 8.52, 11.66], [6.28, 7.48, 13.2], [6.28, 9.55, 13.22], [4.49, 6.12, 16.26], [4.49, 8.19, 16.28], [6.28, 7.15, 17.82], [6.28, 9.7, 18.72], [4.49, 7.15, 19.68], [4.49, 9.7, 20.58], [6.28, 8.65, 22.12], [6.28, 5.63, 22.14], [4.49, 7.3, 25.18], [4.49, 9.37, 25.2], [6.28, 8.33, 26.74], [6.28, 5.78, 27.64], [4.49, 8.32, 28.6], [4.48, 5.79, 29.47], [6.34, 9.88, 31.08], [6.27, 6.84, 31.06], [2.73, 4.57, 52.86], [5.08, 0.92, 53.05], [0.27, 2.87, 53.13], [2.65, 6.96, 51.66], [0.33, 0.56, 51.82], [4.93, 3.5, 52.14], [6.15, 7.08, 51.48], [4.09, 0.25, 51.69], [1.22, 3.88, 51.97], [2.75, 1.66, 51.76], [4.85, 8.58, 51.85], [0.15, 5.47, 51.87], [0.35, 2.87, 50.42], [5.12, 0.94, 50.31], [2.61, 9.46, 50.44], [2.54, 4.59, 50.22], [4.89, 6.1, 50.39], [0.3, 7.96, 50.38], [2.6, 1.98, 48.98], [0.22, 5.3, 48.91], [5.02, 8.69, 48.84], [6.28, 1.98, 48.94], [3.88, 5.26, 48.94], [1.38, 8.75, 48.94], [2.63, 7.07, 48.91], [4.95, 3.67, 48.94], [0.36, 0.2, 48.92], [0.3, 7.91, 47.54], [4.97, 6.16, 47.54], [2.63, 4.49, 47.5], [2.63, 9.58, 47.5], [4.97, 1.06, 47.47], [0.3, 2.82, 47.47], [2.63, 7.03, 46.07], [0.24, 0.25, 46.08], [5.02, 3.63, 46.07], [6.22, 7.03, 46.07], [3.92, 0.24, 46.07], [1.35, 3.63, 46.07], [2.63, 1.94, 46.07], [4.97, 8.81, 46.07], [0.3, 5.26, 46.08], [0.3, 2.82, 44.68], [4.97, 1.06, 44.68], [2.63, 9.58, 44.65], [2.63, 4.49, 44.64], [4.97, 6.15, 44.61], [0.3, 7.91, 44.61], [2.63, 1.94, 43.22], [0.24, 5.34, 43.22], [5.02, 8.73, 43.22], [6.22, 1.94, 43.22], [3.92, 5.34, 43.22], [1.35, 8.73, 43.22], [2.63, 7.03, 43.22], [4.97, 3.71, 43.22], [0.3, 0.16, 43.22], [0.3, 7.91, 41.82], [4.97, 6.16, 41.83], [2.63, 4.49, 41.79], [2.63, 9.58, 41.79], [4.97, 1.06, 41.76], [0.3, 2.82, 41.76], [2.63, 7.03, 40.36], [0.24, 0.25, 40.36], [5.02, 3.63, 40.36], [6.22, 7.03, 40.36], [3.92, 0.24, 40.36], [1.35, 3.63, 40.36], [2.63, 1.94, 40.36], [4.97, 8.81, 40.36], [0.3, 5.26, 40.36], [0.3, 2.82, 38.97], [4.97, 1.06, 38.97], [2.63, 9.58, 38.93], [2.63, 4.49, 38.93], [4.97, 6.15, 38.9], [0.3, 7.91, 38.9], [2.6, 1.98, 37.46], [0.22, 5.32, 37.52], [5.01, 8.68, 37.58], [6.28, 1.97, 37.49], [3.88, 5.27, 37.48], [1.37, 8.74, 37.48], [2.63, 7.07, 37.53], [4.95, 3.69, 37.5], [0.36, 0.19, 37.52], [0.3, 7.95, 36.04], [4.88, 6.11, 36.02], [2.52, 4.57, 36.27], [2.6, 9.46, 36.0], [5.09, 0.92, 36.17], [0.33, 2.85, 36.04], [2.65, 6.99, 34.68], [0.34, 0.52, 34.52], [5.01, 3.55, 34.21], [6.15, 7.08, 34.9], [4.08, 0.28, 34.76], [1.27, 3.86, 34.54], [2.74, 1.69, 34.73], [4.87, 8.63, 34.59], [0.16, 5.44, 34.59], [0.4, 2.84, 33.32], [5.09, 1.03, 33.46], [2.77, 4.57, 33.69]], "relaxed_positions_A": [[0.9, 4.94, 7.35], [0.89, 1.92, 7.36], [2.69, 0.88, 8.91], [2.69, 3.43, 9.81], [0.9, 0.87, 10.76], [0.9, 3.42, 11.66], [2.69, 2.38, 13.2], [2.69, 4.45, 13.22], [0.9, 1.02, 16.26], [0.9, 3.1, 16.28], [2.69, 2.05, 17.82], [2.69, 4.6, 18.72], [0.9, 2.05, 19.68], [0.9, 4.6, 20.58], [2.69, 3.56, 22.12], [2.69, 0.54, 22.14], [0.9, 2.2, 25.18], [0.9, 4.28, 25.2], [2.69, 3.23, 26.74], [2.7, 0.68, 27.65], [0.9, 3.24, 28.59], [0.91, 0.68, 29.5], [2.67, 4.68, 30.92], [2.7, 1.71, 31.07], [0.9, 10.03, 7.35], [0.89, 7.01, 7.36], [2.69, 5.97, 8.91], [2.69, 8.52, 9.81], [0.9, 5.97, 10.76], [0.9, 8.52, 11.66], [2.69, 7.48, 13.2], [2.69, 9.55, 13.22], [0.9, 6.12, 16.26], [0.9, 8.19, 16.28], [2.69, 7.15, 17.82], [2.69, 9.7, 18.72], [0.9, 7.15, 19.68], [0.9, 9.7, 20.58], [2.69, 8.65, 22.12], [2.69, 5.63, 22.14], [0.9, 7.3, 25.18], [0.9, 9.37, 25.2], [2.69, 8.33, 26.74], [2.68, 5.8, 27.64], [0.9, 8.32, 28.6], [0.89, 5.79, 29.5], [2.7, 9.81, 31.11], [2.68, 6.75, 31.15], [4.49, 4.94, 7.35], [4.48, 1.92, 7.36], [6.28, 0.88, 8.91], [6.28, 3.43, 9.81], [4.49, 0.87, 10.76], [4.49, 3.42, 11.66], [6.28, 2.38, 13.2], [6.28, 4.45, 13.22], [4.49, 1.02, 16.26], [4.49, 3.1, 16.28], [6.28, 2.05, 17.82], [6.28, 4.6, 18.72], [4.49, 2.05, 19.68], [4.49, 4.6, 20.58], [6.28, 3.56, 22.12], [6.28, 0.54, 22.14], [4.49, 2.2, 25.18], [4.49, 4.28, 25.2], [6.28, 3.23, 26.74], [6.29, 0.67, 27.64], [4.49, 3.23, 28.59], [4.5, 0.66, 29.51], [6.26, 4.76, 31.1], [6.28, 1.77, 30.92], [4.49, 10.03, 7.35], [4.48, 7.01, 7.36], [6.28, 5.97, 8.91], [6.28, 8.52, 9.81], [4.49, 5.97, 10.76], [4.49, 8.52, 11.66], [6.28, 7.48, 13.2], [6.28, 9.55, 13.22], [4.49, 6.12, 16.26], [4.49, 8.19, 16.28], [6.28, 7.15, 17.82], [6.28, 9.7, 18.72], [4.49, 7.15, 19.68], [4.49, 9.7, 20.58], [6.28, 8.65, 22.12], [6.28, 5.63, 22.14], [4.49, 7.3, 25.18], [4.49, 9.37, 25.2], [6.28, 8.33, 26.74], [6.28, 5.78, 27.65], [4.49, 8.32, 28.61], [4.47, 5.79, 29.5], [6.32, 9.89, 31.11], [6.27, 6.85, 31.07], [2.74, 4.58, 52.88], [5.09, 0.93, 53.08], [0.28, 2.88, 53.15], [2.67, 6.97, 51.68], [0.34, 0.57, 51.85], [4.94, 3.51, 52.17], [6.16, 7.09, 51.5], [4.11, 0.26, 51.71], [1.23, 3.89, 51.99], [2.77, 1.67, 51.78], [4.87, 8.59, 51.87], [0.16, 5.48, 51.89], [0.36, 2.88, 50.44], [5.13, 0.95, 50.33], [2.62, 9.46, 50.46], [2.55, 4.6, 50.24], [4.9, 6.1, 50.41], [0.31, 7.97, 50.4], [2.61, 1.99, 49.0], [0.23, 5.31, 48.93], [5.03, 8.7, 48.86], [6.29, 1.99, 48.96], [3.89, 5.27, 48.96], [1.39, 8.76, 48.96], [2.64, 7.08, 48.93], [4.96, 3.68, 48.96], [0.37, 0.2, 48.94], [0.31, 7.92, 47.56], [4.98, 6.17, 47.56], [2.65, 4.49, 47.52], [2.64, 9.59, 47.52], [4.98, 1.06, 47.49], [0.31, 2.83, 47.49], [2.64, 7.04, 46.1], [0.25, 0.25, 46.1], [5.03, 3.64, 46.09], [6.24, 7.04, 46.1], [3.93, 0.25, 46.09], [1.36, 3.64, 46.09], [2.64, 1.95, 46.09], [4.98, 8.82, 46.09], [0.31, 5.27, 46.1], [0.31, 2.82, 44.7], [4.98, 1.07, 44.7], [2.65, 9.59, 44.67], [2.64, 4.49, 44.67], [4.98, 6.16, 44.64], [0.31, 7.92, 44.63], [2.64, 1.95, 43.24], [0.25, 5.35, 43.24], [5.03, 8.73, 43.24], [6.24, 1.95, 43.24], [3.93, 5.34, 43.24], [1.36, 8.74, 43.24], [2.64, 7.04, 43.24], [4.98, 3.72, 43.24], [0.31, 0.17, 43.24], [0.31, 7.92, 41.84], [4.98, 6.17, 41.85], [2.65, 4.49, 41.81], [2.64, 9.59, 41.81], [4.98, 1.06, 41.78], [0.31, 2.83, 41.78], [2.64, 7.04, 40.38], [0.25, 0.25, 40.38], [5.03, 3.64, 40.38], [6.24, 7.04, 40.38], [3.93, 0.25, 40.38], [1.36, 3.64, 40.38], [2.64, 1.95, 40.38], [4.98, 8.82, 40.38], [0.31, 5.27, 40.38], [0.31, 2.82, 38.99], [4.98, 1.07, 38.99], [2.65, 9.59, 38.96], [2.64, 4.49, 38.95], [4.98, 6.16, 38.92], [0.31, 7.92, 38.92], [2.61, 1.98, 37.5], [0.24, 5.31, 37.55], [5.04, 8.69, 37.61], [6.29, 1.98, 37.53], [3.89, 5.28, 37.52], [1.39, 8.75, 37.53], [2.64, 7.07, 37.54], [4.96, 3.69, 37.5], [0.37, 0.2, 37.53], [0.31, 7.97, 36.07], [4.89, 6.11, 36.05], [2.54, 4.57, 36.27], [2.62, 9.47, 36.02], [5.11, 0.94, 36.2], [0.34, 2.87, 36.05], [2.65, 7.0, 34.75], [0.34, 0.53, 34.66], [5.01, 3.56, 34.43], [6.17, 7.09, 34.94], [4.1, 0.29, 34.8], [1.29, 3.86, 34.54], [2.75, 1.71, 34.76], [4.87, 8.63, 34.61], [0.18, 5.44, 34.6], [0.42, 2.83, 33.33], [5.1, 1.03, 33.48], [2.79, 4.59, 33.67]], "largest_force_eV_per_A": 0.078}, "notes_on_the_results": {"warnings": ["Ba₃MgNb₂O₉'s bare levels, and so the dipole, are those of its partly filled plane, and may be far from a real surface's. So may the line-up, where the crystals hardly bond."]}, "run_times": ["structure search with the learned potential PET-MAD and D3 (201 atoms): 381 s on 16 vCPUs (Intel Xeon).", "r²SCAN+rVV10 potentials and edges of a bulk crystal in our DFT code, 2 runs (8 to 15 atoms): 7 to 8 s each on 16 vCPUs (AMD EPYC, Intel Xeon).", "HSE06 band edges of a bulk crystal in our DFT code, 2 runs (8 to 15 atoms): 10 to 13 s each on 16 vCPUs (AMD EPYC, Intel Xeon).", "r²SCAN+rVV10 relaxation of a slab in our DFT code, 3 runs (96 to 201 atoms): 117 to 874 s each on 16 vCPUs (Intel Xeon).", "r²SCAN+rVV10 single point of a slab in our DFT code, 3 runs (96 to 201 atoms): 93 to 748 s each on 16 vCPUs (Intel Xeon)."]}